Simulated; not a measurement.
{"formula": "Zr2O(AsO4)2", "space_group": "C2/m", "property": "lattice thermal conductivity", "of": {"temperature_K": 300}, "method": {"name": "the phonons' Boltzmann equation with three-phonon, four-phonon and isotope scattering, and wave-like tunnelling between branches, on forces from r²SCAN", "program": "The DFT code, phono3py 4.13 and FourPhonon 1.3, with our own scripts for the force constants", "known_error": "In our test of r²SCAN near 300 K on 44 crystals that are bonded in three dimensions, it lay typically 13% above single crystals' measured values and 50% above polycrystals', and one in ten was off by a factor of 2."}, "notes": ["The crystal is taken as perfectly ordered, and any mixing of its elements on one kind of site, as in a solid solution, would usually lower the conductivity, and greatly if their masses differ widely.", "The conductivity is a mean over directions, for the perfect lattice as it is at 0 K, whether or not that survives to this temperature.", "The force constants were fitted to the forces in 70 randomly displaced supercells, with Born charges found by perturbation theory with r²SCAN.", "The strongest bonds set the cubic forces' share, which says little of a loosely held atom.", "The carriers' medians are weighted by the heat that each mode carries, and that of the free path needn't be the product of the other two. These medians follow whichever modes still carry the heat, so more scattering can raise them.", "The carriers' speed along a direction is only its part that way, and the figures that name no direction are of the mean.", "Branches are counted from the lowest at each wavevector.", "The phonons' mesh has 210 wavevectors, and a listed mode's share of the heat is that of all its equivalent wavevectors together. The modes nearest Γ also stand for the longer waves that the mesh misses, so their shares, and those of the lowest frequencies, depend on the mesh. The four-phonon rates are sampled at random, so the lifetime and share of a mode that is scattered mostly that way can be far off.", "Tunnelling between branches is in the conductivity, and is left out of the shares of the heat and of the medians.", "An element's sites are numbered in the order in which the structure lists them.", "Wavevectors q are in the reciprocal axes of the conventional cell.", "The remaining notes are on the crystal's structure and ground state.", "The gap in r²SCAN is typically 20 to 30% too narrow, by our tests."], "caution": "The crystal's structure or ground state is in some doubt; see the notes after the results.", "values": {"conductivity_W_per_m_K": 3.4, "conductivity_by_axis_W_per_m_K": {"a": 2.6, "b": 4.7, "c": 3.3}, "principal_conductivities_W_per_m_K": [2.1, 3.3, 4.7], "isotopically_pure_conductivity_W_per_m_K": 3.4, "conductivity_in_100_nm_grains_W_per_m_K": 2.8, "conductivity_by_axis_within_one_100_nm_grain_W_per_m_K": {"a": 2.0, "b": 4.3, "c": 2.6}, "frequency_below_which_heat_is_carried_in_100_nm_grains_cm-1": {"50%": 78, "90%": 289}, "percent_of_heat_by_the_lowest_three_branches_in_100_nm_grains": 46, "lattice_thermal_diffusivity_mm2_per_s": 1.6, "isochoric_heat_capacity_MJ_per_m3_K": 2.1, "heat_carriers": {"median_free_path_nm": 13, "median_speed_km_per_s": 2.7, "median_lifetime_ps": 4.1, "percent_of_heat_capacity_that_carries_half_the_heat": 1.9}, "heat_carriers_along_the_best_direction": {"median_speed_km_per_s": 2.3, "median_lifetime_ps": 2.0, "percent_of_heat_capacity_that_carries_half_the_heat": 2.6}, "heat_carriers_along_the_worst_direction": {"median_speed_km_per_s": 2.0, "median_lifetime_ps": 10, "percent_of_heat_capacity_that_carries_half_the_heat": 0.32}, "frequency_below_which_heat_is_carried_cm-1": {"50%": 65, "90%": 260}, "percent_of_heat_by_frequency_cm-1": {"0 to 50": 35, "50 to 100": 34, "100 to 150": 15, "150 to 200": 4, "200 to 250": 1, "250 to 300": 3, "300 to 350": 2, "350 to 400": 2, "over 400": 3}, "percent_of_heat_by_branch": {"1": 21, "2": 24, "3": 9, "4": 5, "5": 3, "6": 2, "7 to 78": 36}, "modes_that_carry_the_most_heat": [{"branch": 2, "at": "q = (0, 0, 1/5)", "equivalent_wavevectors": 2, "frequency_cm-1": 27, "speed_km_per_s": 3.1, "lifetime_ps": 45, "percent_of_heat": 3.3}, {"branch": 2, "at": "q = (1/3, 0, −2/15)", "equivalent_wavevectors": 2, "frequency_cm-1": 25, "speed_km_per_s": 3.1, "lifetime_ps": 36, "percent_of_heat": 2.4}, {"branch": 2, "at": "q = (1/3, 0, −1/3)", "equivalent_wavevectors": 2, "frequency_cm-1": 36, "speed_km_per_s": 3.4, "lifetime_ps": 26, "percent_of_heat": 2.2}, {"branch": 1, "at": "q = (0, 1/7, 1/5)", "equivalent_wavevectors": 4, "frequency_cm-1": 31, "speed_km_per_s": 2.7, "lifetime_ps": 25, "percent_of_heat": 2.1}, {"branch": 3, "at": "q = (1/3, 0, −2/15)", "equivalent_wavevectors": 2, "frequency_cm-1": 40, "speed_km_per_s": 4.9, "lifetime_ps": 12, "percent_of_heat": 2.0}, {"branch": 3, "at": "q = (0, 0, 1/5)", "equivalent_wavevectors": 2, "frequency_cm-1": 48, "speed_km_per_s": 5.7, "lifetime_ps": 7.9, "percent_of_heat": 1.9}, {"branch": 1, "at": "q = (1/3, 1/7, −1/3)", "equivalent_wavevectors": 4, "frequency_cm-1": 40, "speed_km_per_s": 3.1, "lifetime_ps": 17, "percent_of_heat": 1.8}, {"branch": 1, "at": "q = (1/3, 0, −2/15)", "equivalent_wavevectors": 2, "frequency_cm-1": 20, "speed_km_per_s": 2.4, "lifetime_ps": 45, "percent_of_heat": 1.8}], "heat_capacity_weighted_anharmonic_linewidth_percent_of_frequency": 2.7, "cubic_forces_at_classical_thermal_displacements_percent_of_harmonic": 15, "four_phonon_percent_of_heat_carrying_phonons_scattering": 26, "tunnelling_percent_of_conductivity": 15}, "structure": {"cell": {"a": 14.041, "b": 6.864, "c": 10.437, "beta": 132.33}, "sites": [["Zr", "4i", 0.0447, 0, 0.3599], ["Zr", "4i", 0.1502, 0, 0.0946], ["As", "4i", 0.25, 0, 0.8375], ["As", "4i", 0.373, 0, 0.5437], ["O", "4i", 0.042, 0, 0.1564], ["O", "4i", 0.1115, 0, 0.6247], ["O", "4i", 0.168, 0, 0.9055], ["O", "4i", 0.2446, 0, 0.5265], ["O", "4i", 0.3221, 0, 0.3444], ["O", "8j", 0.0377, 0.3003, 0.3509], ["O", "8j", 0.1608, 0.3019, 0.0969]], "relaxed_in": "r²SCAN", "starting_structure": "a guess, made by putting other elements into another crystal's structure, and relaxing or resizing it with learned potentials"}, "ground_state": {"method": "r²SCAN", "program": "dft", "energy_above_hull_meV_per_atom": 0, "magnetic_order": "none"}, "notes_on_the_results": {"notes": ["The direction of the lowest principal value lies 2° from the normal to b and c.", "The conductivity would be 50% higher without four-phonon scattering, and 2% lower in the relaxation-time approximation.", "Our own correction for the longest sound waves, which phono3py's mesh samples poorly, gives 11% of the conductivity.", "The grains' walls are taken to scatter every phonon. The conductivity in grains includes 0.50 W/(m K) of tunnelling, which was calculated again with the walls' scattering added to the modes' widths. The values by axis within one grain include tunnelling.", "Tunnelling isn't calculated again for the mean values without four-phonon scattering and with one isotope of each element, but is held at 0.50 W/(m K).", "By the fitted force constants, the lowest optical mode at Γ is 48 cm⁻¹, with 60% of its kinetic energy on O (32% on O7 and 15% on O3), 28% on Zr (20% on Zr2) and 12% on As; and the lowest mode of the waves that double the cell, at q = (0, 0, 1/2), is 42 cm⁻¹, moving the atoms mostly along b, with 36% of its kinetic energy on Zr (32% on Zr1), 34% on O (12% on O6) and 30% on As (23% on As2). A mode can be low because its atoms are heavy, so these shares needn't show which atom is held most loosely.", "A separate calculation of its harmonic spectrum, by frozen waves, found no imaginary mode at its own wavevectors.", "The remaining notes are on the crystal's structure and ground state.", "Learned potentials relaxed some other structures of this formula and put them higher, and DFT didn't calculate them, so one may still be lower."]}, "run_times": {"this_property": ["Drawing of randomly displaced supercells: 3 s on 4 vCPUs (AMD EPYC).", "r²SCAN single point, 74 runs: from 6 s (104 atoms, 2 k-points) to 25 s (130 atoms, 6 k-points) on 16 vCPUs, summing to 15 min.", "r²SCAN DFPT permittivity and Born charges with their ground state (26 atoms, 36 k-points, further k-points of its own for the field's response): 26 s on 16 vCPUs (AMD EPYC).", "phono3py and FourPhonon, phonon Boltzmann transport with three-phonon scattering and randomly sampled four-phonon processes, after a fit of force constants to given forces (26 atoms, 210 three-phonon q-points): 8.1 min on 16 vCPUs (AMD EPYC).", "Together these used 6.4 vCPU-hours."]}}